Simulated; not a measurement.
{"material": "P4₂/mnm RuO₂(101) on P2₁2₁2₁ BaSiO₃(001)", "family": "metals on semiconductors and insulators", "design": {"substrate": "BaSiO3", "film": "RuO2", "fit": 1}, "method": "One abrupt interface between two stoichiometric slabs in vacuum, at 0 K, with the film strained to the substrate. Indices are on the axes of each space group's standard setting. Each crystal was relaxed beforehand in r²SCAN+rVV10 in VASP. The learned potential PET-MAD ranked its faces and endings, and with D3 chose the arrangement, and but for magnetic metals and some other magnets set the film's thinning and inner displacements and each slab's far face, which DFT holds as they are. r²SCAN+rVV10 in our DFT code (PAW, 480 eV, dipole correction) relaxed up to 6 Å on each side of the interface, and the same atoms of each slab alone, for up to three pairs of endings. The values are those of the pair with the highest work of separation less the cost of its two cuts, which is the potential's less what the bare slabs gain in DFT. Band edges are those of the unstrained bulk crystals in HSE06, plus any spin–orbit shift from r²SCAN in VASP, lined up by the atoms' potentials in each slab's middle, and followed to the interface along any field there.", "check_against_measurements": {"summary": "The barriers were compared with published measurements on 249 pairs, whatever face was measured and with a pair's two barriers related by its measured gap, and were 0.45 eV off for electrons and 0.53 for holes (root mean square), with the largest misses on wide gaps. Their differences between two substrates under one metal beat predicting none, though for electrons only narrowly without the gaps of over 5 eV, but those between two metals on one substrate didn't: they were 0.44 eV off against 0.38, though 70% of those measured at 0.2 eV or more had the right sign. The works were compared with those of 62 pairs, mostly from liquid drops on ceramics or glass and then raised by 28% (the median by which the solid metals' calculated surface energies exceed their liquids' measured surface tensions), and were 0.76 J/m² too high on average, most of all on nitrides, SiC and diamond, and their differences were worse than predicting none (1.04 against 0.54 J/m²). The dipole is unchecked. Where two metals' barriers were calculated to differ by 0.65 eV or more, the measured difference was typically a third of that, so a ranking of metals is the calculation's, and may not hold in real contacts. The 25 electron barriers that were calculated at 0.6 eV or less, with 1.5 eV or more for holes, were 0.5 eV too low on average. About a fifth of the library was added after this comparison: most of its magnets, ordered alloys and semimetals, every crystal of over 24 atoms, and those with Pr, Nd or a noble gas. Eleven electron barriers with those metals, seven of them Cr's, were then 0.77 eV off, or 0.43 without Cr on BN, which was 2.2 eV too low. Three more were stopped unfinished.", "properties": {"electron barrier": {"bar": "missed, with an error in a change of substrate of 0.63 eV, against a bar of 0.40 and 1.31 for predicting no change", "least_change_taken_as_resolved": "0.65 eV"}, "hole barrier": {"bar": "missed, with an error in a change of substrate of 0.80 eV, against a bar of 0.40 and 1.71 for predicting no change", "least_change_taken_as_resolved": "0.8 eV"}}, "failed": {"a barrier's change between two metals on one substrate": "an error of 0.44 eV, against a bar of 0.40 and 0.38 for predicting no change", "work of separation": "an error in a change of 1.04 J/m², against a bar of 0.45 and 0.54 for predicting no change"}}, "known_limit": "Against measurements of liquid metals on crystals with a gap, this method's works of separation did worse than predicting no change. They are those of ideal, clean faces, and can be many times the measured ones, above all on diamond, SiC and nitrides.", "warnings": ["Nothing tests how far the two crystals would react in time, or whether this interface could be grown. Other faces, endings or oxygen contents can give very different values."], "substrate": {"formula": "BaSiO3", "space_group": "P2_12_12_1", "lattice_lengths_A": [4.569, 5.577, 12.419], "face": "(001)", "cells_in_the_ending": 1, "outer_planes_before_relaxing": "O, Ba at 0.3 Å, SiO at 1.0 Å, O at 1.5 Å", "on_the_relaxed_bare_face": "each element's outermost atom lies at a depth of 0.0 Å for O, 0.3 Å for Ba and 1.1 Å for Si", "hse06_gap_eV": 6.46, "r2scan_rvv10_gap_without_spin_orbit_coupling_eV": 5.34, "spin_orbit_coupling_included": true, "bare_ionisation_energy_eV": 6.36, "bare_electron_affinity_eV": -0.1}, "film": {"formula": "RuO2", "space_group": "P4_2/mnm", "lattice_lengths_A": [4.469, 4.469, 3.11], "face": "(101)", "cells_in_the_ending": 1, "outer_planes_before_relaxing": "O₂, Ru₂ at 0.8 Å, O₂ at 1.6 Å, O₂ at 2.6 Å", "on_the_relaxed_bare_face": "each element's outermost atom lies at a depth of 0.0 Å for O and 0.7 Å for Ru", "note": "The lattice lengths are the unstrained crystal's, and the bare levels the strained film's.", "bare_work_function_eV": 5.3}, "fit": "1 cell of RuO₂(101) on 1 of BaSiO₃(001), with [010] along [100], in 25.5 Å² and 60 atoms; the film is strained by +2.4% and +2.3% in the plane and −1.8% along its normal", "values": {"electron_barrier_eV": 3.15, "hole_barrier_eV": 3.31, "work_of_separation_J_per_m2": 1.06, "shortest_distance_across_A": 2.17, "interface_dipole_eV": 2.25}, "standard_errors": {}, "definitions": {"electron_barrier_eV": "The substrate's conduction edge less the Fermi level.", "hole_barrier_eV": "The Fermi level less the substrate's valence edge.", "work_of_separation_J_per_m2": "The energy to part the interface into two relaxed slabs, with the film still strained.", "shortest_distance_across_A": "The shortest distance between an atom of the substrate and one of the film.", "interface_dipole_eV": "How far joining raises the film's levels against the substrate's, from where a common vacuum level puts them."}, "search": ["the learned potential PET-MAD, with D3's dispersion, relaxed 32 placings, and has a work of separation of 1.08 J/m² for this one", "BaSiO₃ ends, before relaxing and in one cell of its face, in O, Ba at 0.3 Å, SiO at 1.0 Å, O at 1.5 Å", "RuO₂ ends, before relaxing and in one cell of its face, in O₂, Ru₂ at 0.8 Å, O₂ at 1.6 Å, O₂ at 2.6 Å"], "other_endings": [], "bonding": "shortest distance across 2.17 Å (Ru–O, the film's atom first); contacts within 1.17 times their covalent radii and 0.7 Å of both atoms' shortest: Ru–O 3.9 per nm² at 2.17 Å, O–Ba 7.8 per nm² at 2.54–2.71 Å", "structure": {"cell_A": [[4.569, 0.0, 0.0], [0.0, 5.577, 0.0], [0.0, 0.0, 43.2]], "symbols": "O Ba O Si O O Si O Ba O O Ba O Si O O Si O Ba O O Ba O Si O O Si O Ba O O O Ru Ru O O O O Ru Ru O O O O Ru Ru O O O O Ru Ru O O O O Ru Ru O O", "substrate_atoms": 30, "positions_from_the_learned_potential_A": [[3.47, 2.27, 6.92], [1.26, 3.79, 7.21], [3.47, 5.15, 7.71], [3.77, 1.13, 7.98], [0.84, 1.17, 8.36], [3.13, 1.52, 9.49], [1.5, 1.66, 9.81], [1.21, 3.23, 10.0], [3.54, 4.53, 10.66], [1.16, 0.66, 11.01], [3.41, 3.43, 13.05], [1.05, 1.76, 13.37], [3.4, 0.45, 13.96], [3.1, 4.47, 14.22], [1.48, 4.36, 14.59], [3.76, 4.01, 15.68], [0.81, 3.89, 16.05], [1.11, 2.34, 16.31], [3.34, 1.03, 16.9], [1.13, 4.94, 17.22], [3.46, 2.11, 19.35], [1.24, 3.71, 19.5], [3.45, 5.06, 19.99], [3.73, 0.98, 20.45], [0.76, 1.02, 20.93], [3.03, 1.27, 21.94], [1.46, 1.62, 22.33], [1.39, 3.22, 22.27], [3.77, 4.32, 22.79], [0.92, 0.85, 23.61], [1.35, 0.73, 36.28], [1.08, 3.52, 36.28], [0.21, 5.01, 35.57], [2.23, 2.22, 35.57], [3.32, 3.89, 34.87], [3.69, 1.11, 34.87], [1.46, 2.42, 33.84], [0.98, 5.21, 33.84], [0.05, 1.26, 33.12], [2.38, 4.04, 33.12], [3.26, 0.08, 32.35], [3.75, 2.87, 32.35], [1.44, 4.25, 31.37], [0.99, 1.46, 31.37], [0.08, 3.06, 30.61], [2.36, 0.27, 30.61], [3.25, 1.89, 29.84], [3.76, 4.69, 29.86], [1.48, 0.46, 28.85], [0.96, 3.25, 28.86], [0.09, 4.89, 28.1], [2.35, 2.07, 28.1], [3.26, 3.71, 27.42], [3.79, 0.95, 27.33], [1.42, 2.2, 26.34], [0.97, 5.01, 26.35], [0.01, 1.09, 25.54], [2.42, 3.86, 25.74], [3.28, 5.39, 25.02], [3.64, 2.65, 24.91]], "relaxed_positions_A": [[3.47, 2.27, 6.92], [1.26, 3.79, 7.21], [3.47, 5.15, 7.71], [3.77, 1.13, 7.98], [0.84, 1.17, 8.36], [3.13, 1.52, 9.49], [1.5, 1.66, 9.81], [1.21, 3.23, 10.0], [3.54, 4.53, 10.66], [1.16, 0.66, 11.01], [3.41, 3.43, 13.05], [1.05, 1.76, 13.37], [3.4, 0.45, 13.96], [3.1, 4.47, 14.22], [1.48, 4.36, 14.59], [3.76, 4.01, 15.68], [0.81, 3.89, 16.05], [1.11, 2.34, 16.31], [3.34, 1.03, 16.9], [1.13, 4.94, 17.22], [3.48, 2.12, 19.34], [1.25, 3.72, 19.51], [3.46, 5.07, 19.97], [3.74, 0.99, 20.44], [0.77, 1.03, 20.91], [3.05, 1.28, 21.93], [1.47, 1.62, 22.32], [1.39, 3.23, 22.28], [3.76, 4.33, 22.78], [0.93, 0.85, 23.61], [1.34, 0.71, 36.27], [1.07, 3.5, 36.27], [0.2, 4.99, 35.56], [2.22, 2.2, 35.56], [3.31, 3.87, 34.86], [3.68, 1.09, 34.86], [1.45, 2.4, 33.83], [0.97, 5.19, 33.83], [0.04, 1.23, 33.11], [2.38, 4.02, 33.11], [3.25, 0.06, 32.34], [3.74, 2.85, 32.34], [1.44, 4.23, 31.36], [0.99, 1.44, 31.36], [0.07, 3.04, 30.6], [2.35, 0.25, 30.6], [3.25, 1.88, 29.84], [3.74, 4.68, 29.86], [1.47, 0.43, 28.84], [0.96, 3.22, 28.85], [0.08, 4.87, 28.1], [2.34, 2.05, 28.1], [3.26, 3.69, 27.42], [3.76, 0.94, 27.34], [1.41, 2.2, 26.34], [0.96, 5.01, 26.34], [-0.0, 1.09, 25.55], [2.42, 3.87, 25.72], [3.29, 5.4, 25.03], [3.62, 2.65, 24.9]], "largest_force_eV_per_A": 0.047}, "run_times": ["structure search with the learned potential PET-MAD and D3 (60 atoms): 172 s on 16 vCPUs (AMD EPYC).", "r²SCAN+rVV10 potentials and edges of a bulk crystal in our DFT code (20 atoms): 14 s on 16 vCPUs (AMD EPYC).", "HSE06 band edges of a bulk crystal in our DFT code (20 atoms): 12 s on 16 vCPUs (AMD EPYC).", "r²SCAN+rVV10 relaxation of a slab in our DFT code, 3 runs (30 to 60 atoms): 34 to 163 s each on 16 vCPUs (Intel Xeon).", "r²SCAN+rVV10 single point of a slab in our DFT code, 3 runs (30 to 60 atoms): 37 to 184 s each on 16 vCPUs (Intel Xeon)."]}